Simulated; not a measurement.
{"formula": "TlRa2SbO6", "space_group": "Fm-3m", "property": "band gap", "method": {"name": "HSE06, without phonons or spin–orbit coupling, but for the values that name the coupling", "program": "dft", "known_error": "In our tests on 31 oxides and halides of Zn, Cd, Ga, In, Ge, Sn or Sb, HSE06's gap was nearly always narrower than the measured one, by 0.55 eV on average."}, "notes": ["The change that spin–orbit coupling makes to the gap is from HSE06 made self-consistent with it.", "The remaining notes are on the crystal's structure and ground state.", "Nearly all the compounds of Ra from which the hull is built are copies of like elements' compounds, so a missing competing phase is likelier than usual."], "caution": "The crystal's structure or ground state is in some doubt; see the notes after the results.", "structure": {"cell": {"a": 8.519}, "sites": [["Tl", "4a", 0, 0, 0], ["Ra", "8c", 0.25, 0.25, 0.25], ["Sb", "4b", 0.5, 0.5, 0.5], ["O", "24e", 0.2651, 0, 0]], "relaxed_in": "r²SCAN", "starting_structure": "a guess, made by putting other elements into another crystal's structure, with its cell estimated from like compounds, by learned potentials and a fit to DFT's volumes"}, "values": {"band_gap_eV": 0.75, "gap_type": "direct", "valence_top_at": "Γ", "conduction_bottom_at": "Γ", "least_direct_gap_eV": 0.75, "band_gap_with_spin_orbit_eV": 0.74, "least_direct_gap_with_spin_orbit_eV": 0.74}, "ground_state": {"method": "r²SCAN", "program": "dft", "energy_above_hull_meV_per_atom": 0, "band_gap_eV": 0.0, "band_gap_with_spin_orbit_eV": 0.0, "magnetic_order": "none"}, "notes_on_the_results": {"notes": ["The structure was relaxed as a metal's, since r²SCAN leaves it no gap.", "The remaining notes are on the crystal's structure and ground state.", "The ground state's bands, in r²SCAN, touch or overlap only slightly, and that functional can close a real gap."]}, "run_times": {"this_property": ["HSE06 single point with band energies, 2 runs (10 atoms, 5×5×5 k-mesh): 20 s (bands at 2 k-points) and 52 s (bands at 3 k-points) on 16 vCPUs (Intel Xeon).", "HSE06+SOC single point with band energies, 2 runs (10 atoms, 5×5×5 k-mesh): 67 min (bands at 2 k-points) and 72 min (bands at 1 k-point) on 32 vCPUs (Intel Xeon).", "Together these used 74 vCPU-hours."]}}